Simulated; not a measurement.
{"series": "Wet etching of Si(OH)–CH₂ at a corner of the cage Si₄(CH₂)₆, whose other corners bear H, with 3 further water molecules", "what_changes": "the etchant", "about": "These values are gathered from the members' own records, and the series may have further members that aren't given here. A pair of members is compared in the methods that have both. The methods disagree on it if two put it in opposite orders, each by more than any stated margin, and it's otherwise too close to tell if one is within that margin. Signs are counted likewise. A percentage is null where the mean size is within the margin. Agreement between methods doesn't show that they're right.", "quantities": [{"quantity": "the free-energy barrier at 25 °C, in kJ/mol, as the largest rise from the separate reactants, their complex or an intermediate", "methods_and_checks": ["Each cluster is a free molecule, whose name gives the bond that breaks after a dash, or as atoms 1 and 2 of its SMILES, and one step's rate isn't a film's etch rate. The functionals' values are def2-TZVPD single points by PySCF 2.15.1, in SMD water unless another continuum is named, on B3LYP-D4's structures, which a learned potential proposed, and with B3LYP-D4's vibrations. Any CCSD(T) is Psi4 1.11's DLPNO, with MP2's correction to the basis limit and ωB97M-V's solvation. The separate reactants are the cluster alone, and the etchant with its waters, each at 1 mol/L but for water, which is pure. Every method's barrier is along the path whose top is the lowest found by ωB97M-V, though it may start from a minimum beside that path, and every method's highest free energy is on that same path, which needn't be the lowest by the other methods. These calculations missed their check against measurements. ωB97M-V's barriers are 13 kJ/mol (17%) off on average for molecules in water, and order 49 of 53 clearly different pairs rightly, but its differences are about as far off as the measured ones are large. Against films' etch rates it's 27 kJ/mol (30%) off for Si, Ge and their compounds, and 44 (54%) too low for metals' oxides. It orders only 24 of 35 clear pairs of films rightly, and wrongly makes nitride faster than silica in dilute HF, and Ge slower than Si in H₂O₂.", {"for": ["OH⁻", "H₃O⁺ (hydrolysis)"], "about": "Water's own path also runs in such a bath, so a barrier above water's doesn't mean that this etchant slows the step."}, {"for": ["H₃O⁺ (hydrolysis)"], "about": "H₃O⁺ has to stay beside the bond, and one of its own few waters attacks, so its barrier is probably higher than in a bath. "}], "members": [{"member": "water", "note": "Dissociative.", "ωB97M-V": 208.5, "PBE0-D3(BJ)": 194.8, "r²SCAN-D4": 182.8, "LC-ωPBE-D3(BJ)": 205.9, "ωB97M-V in C-PCM": 216.6}, {"member": "OH⁻", "note": "Associative.", "ωB97M-V": 125.5, "PBE0-D3(BJ)": 132.8, "r²SCAN-D4": 130.0, "LC-ωPBE-D3(BJ)": 144.1, "ωB97M-V in C-PCM": 122.1}, {"member": "H₃O⁺ (hydrolysis)", "note": "Dissociative.", "ωB97M-V": 157.9, "PBE0-D3(BJ)": 150.7, "r²SCAN-D4": 145.3, "LC-ωPBE-D3(BJ)": 160.0, "ωB97M-V in C-PCM": 156.2}], "agreement": {"margin": 4.0, "all methods": {"on_each_member's_sign": {"agree": 3, "disagree": 0}, "on_each_pair's_order": {"agree": 3, "disagree": 0}}, "PBE0-D3(BJ) against ωB97M-V": {"on_each_member's_sign": {"agree": 3, "disagree": 0}, "on_each_pair's_order": {"agree": 3, "disagree": 0}, "mean_difference": -4.53, "mean_absolute_difference_as_percent_of_the_mean_size": 5.7, "mean_absolute_difference_in_changes_between_members_as_percent_of_their_mean_size": 25.3}, "r²SCAN-D4 against ωB97M-V": {"on_each_member's_sign": {"agree": 3, "disagree": 0}, "on_each_pair's_order": {"agree": 3, "disagree": 0}, "mean_difference": -11.3, "mean_absolute_difference_as_percent_of_the_mean_size": 8.7, "mean_absolute_difference_in_changes_between_members_as_percent_of_their_mean_size": 36.4}, "LC-ωPBE-D3(BJ) against ωB97M-V": {"on_each_member's_sign": {"agree": 3, "disagree": 0}, "on_each_pair's_order": {"agree": 3, "disagree": 0}, "mean_difference": 6.03, "mean_absolute_difference_as_percent_of_the_mean_size": 4.7, "mean_absolute_difference_in_changes_between_members_as_percent_of_their_mean_size": 25.5}, "ωB97M-V in C-PCM against ωB97M-V": {"on_each_member's_sign": {"agree": 3, "disagree": 0}, "on_each_pair's_order": {"agree": 3, "disagree": 0}, "mean_difference": 1.0, "mean_absolute_difference_as_percent_of_the_mean_size": 2.7, "mean_absolute_difference_in_changes_between_members_as_percent_of_their_mean_size": 13.9}}}, {"quantity": "the path's highest free energy above the separate reactants at 25 °C, in kJ/mol", "methods_and_checks": ["Each cluster is a free molecule, whose name gives the bond that breaks after a dash, or as atoms 1 and 2 of its SMILES, and one step's rate isn't a film's etch rate. The functionals' values are def2-TZVPD single points by PySCF 2.15.1, in SMD water unless another continuum is named, on B3LYP-D4's structures, which a learned potential proposed, and with B3LYP-D4's vibrations. Any CCSD(T) is Psi4 1.11's DLPNO, with MP2's correction to the basis limit and ωB97M-V's solvation. The separate reactants are the cluster alone, and the etchant with its waters, each at 1 mol/L but for water, which is pure. Every method's barrier is along the path whose top is the lowest found by ωB97M-V, though it may start from a minimum beside that path, and every method's highest free energy is on that same path, which needn't be the lowest by the other methods. These calculations missed their check against measurements. ωB97M-V's barriers are 13 kJ/mol (17%) off on average for molecules in water, and order 49 of 53 clearly different pairs rightly, but its differences are about as far off as the measured ones are large. Against films' etch rates it's 27 kJ/mol (30%) off for Si, Ge and their compounds, and 44 (54%) too low for metals' oxides. It orders only 24 of 35 clear pairs of films rightly, and wrongly makes nitride faster than silica in dilute HF, and Ge slower than Si in H₂O₂.", {"for": ["OH⁻", "H₃O⁺ (hydrolysis)"], "about": "Water's own path also runs in such a bath, so a barrier above water's doesn't mean that this etchant slows the step."}, {"for": ["H₃O⁺ (hydrolysis)"], "about": "H₃O⁺ has to stay beside the bond, and one of its own few waters attacks, so its barrier is probably higher than in a bath. "}], "members": [{"member": "water", "ωB97M-V": 208.5, "PBE0-D3(BJ)": 194.8, "r²SCAN-D4": 182.8, "LC-ωPBE-D3(BJ)": 205.9, "ωB97M-V in C-PCM": 216.6}, {"member": "OH⁻", "ωB97M-V": 125.5, "PBE0-D3(BJ)": 132.6, "r²SCAN-D4": 125.6, "LC-ωPBE-D3(BJ)": 144.1, "ωB97M-V in C-PCM": 122.1}, {"member": "H₃O⁺ (hydrolysis)", "ωB97M-V": 157.9, "PBE0-D3(BJ)": 150.7, "r²SCAN-D4": 145.3, "LC-ωPBE-D3(BJ)": 160.0, "ωB97M-V in C-PCM": 156.2}], "agreement": {"margin": 4.0, "all methods": {"on_each_member's_sign": {"agree": 3, "disagree": 0}, "on_each_pair's_order": {"agree": 3, "disagree": 0}}, "PBE0-D3(BJ) against ωB97M-V": {"on_each_member's_sign": {"agree": 3, "disagree": 0}, "on_each_pair's_order": {"agree": 3, "disagree": 0}, "mean_difference": -4.6, "mean_absolute_difference_as_percent_of_the_mean_size": 5.7, "mean_absolute_difference_in_changes_between_members_as_percent_of_their_mean_size": 25.1}, "r²SCAN-D4 against ωB97M-V": {"on_each_member's_sign": {"agree": 3, "disagree": 0}, "on_each_pair's_order": {"agree": 3, "disagree": 0}, "mean_difference": -12.7, "mean_absolute_difference_as_percent_of_the_mean_size": 7.8, "mean_absolute_difference_in_changes_between_members_as_percent_of_their_mean_size": 31.1}, "LC-ωPBE-D3(BJ) against ωB97M-V": {"on_each_member's_sign": {"agree": 3, "disagree": 0}, "on_each_pair's_order": {"agree": 3, "disagree": 0}, "mean_difference": 6.03, "mean_absolute_difference_as_percent_of_the_mean_size": 4.7, "mean_absolute_difference_in_changes_between_members_as_percent_of_their_mean_size": 25.5}, "ωB97M-V in C-PCM against ωB97M-V": {"on_each_member's_sign": {"agree": 3, "disagree": 0}, "on_each_pair's_order": {"agree": 3, "disagree": 0}, "mean_difference": 1.0, "mean_absolute_difference_as_percent_of_the_mean_size": 2.7, "mean_absolute_difference_in_changes_between_members_as_percent_of_their_mean_size": 13.9}}}]}